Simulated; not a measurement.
{"series": "Adsorption of Ti(OiPr)4 on bare oxides", "what_changes": "the oxide", "about": "These values are gathered from the members' own records, and the series may have further members that aren't given here. A pair of members is compared in the methods that have both. The methods disagree on it if two put it in opposite orders, each by more than any stated margin, and it's otherwise too close to tell if one is within that margin. Signs are counted likewise. A percentage is null where the mean size is within the margin. Agreement between methods doesn't show that they're right.", "quantities": [{"quantity": "adsorption energy, in eV", "methods_and_checks": ["Plane-wave PAW DFT, with one adsorbate in a periodic slab's cell. A learned potential proposed the poses, r²SCAN+rVV10 relaxed the best, and the other functionals took its lowest structure, which they relaxed again on metals and left as it was elsewhere, so another form may be lower in them. Each value is for the lowest structure found in which the adsorbate stays whole, counted from the clean slab and the free adsorbate, and is negative for binding. A member that reacted in every start, or in effect in its lowest structure, is missing. Reactions weren't searched for and no barrier was calculated, so a member with no remark on a lower product may be only metastable too. Members can also differ in their cell, as each one's coverage shows, and unlike surfaces in their slab's thickness and in how fully they're ended."], "members": [{"member": "bare MgO(100)", "note": "0.6 per nm²; Ti bonded to the surface's O at 1.83 Å; its class is unchecked against measurements", "r²SCAN+rVV10": -2.56, "rev-vdW-DF2": -1.97, "RPBE-D3": -2.45, "HSE06-D3": -3.03, "ωB97M-V": -2.6}, {"member": "bare α-Al₂O₃(0001)", "note": "0.7 per nm²; Ti bonded to the surface's O at 2.16 Å; its class is unchecked against measurements", "r²SCAN+rVV10": -5.33, "rev-vdW-DF2": -4.74, "RPBE-D3": -4.64, "HSE06-D3": -5.44, "ωB97M-V": -5.37}, {"member": "bare anatase TiO₂(101)", "note": "0.5 per nm²; O bonded to the surface's Ti at 2.02 Å; the search also met a lower product of a reaction, at -3.11 eV in r²SCAN+rVV10; its class is unchecked against measurements", "r²SCAN+rVV10": -2.65, "rev-vdW-DF2": -2.12, "RPBE-D3": -2.12, "HSE06-D3": -2.8, "ωB97M-V": -2.74}, {"member": "bare Cu₂O(111)", "note": "0.8 per nm²; Ti bonded to the surface's O at 1.98 Å; counted from another form of the clean slab, 0.12 eV below its first in r²SCAN+rVV10; its class is unchecked against measurements", "r²SCAN+rVV10": -3.44, "rev-vdW-DF2": -2.77, "RPBE-D3": -3.29, "HSE06-D3": -3.78, "ωB97M-V": -3.74}, {"member": "bare wurtzite ZnO(10-10)", "note": "0.5 per nm²; Ti bonded to the surface's O at 1.93 Å; its class is unchecked against measurements", "r²SCAN+rVV10": -3.71, "rev-vdW-DF2": -3.0, "RPBE-D3": -3.31, "HSE06-D3": -3.71, "ωB97M-V": -3.77}, {"member": "bare β-Ga₂O₃(010)", "note": "0.5 per nm²; Ti bonded to the surface's O at 1.98 Å; counted from a metastable form of the clean slab; its class is unchecked against measurements", "r²SCAN+rVV10": -4.93, "rev-vdW-DF2": -4.04, "RPBE-D3": -3.65, "HSE06-D3": -4.84, "ωB97M-V": -5.05}, {"member": "bare bixbyite Y₂O₃(111)", "note": "0.5 per nm²; Ti bonded to the surface's O at 1.92 Å; its class is unchecked against measurements", "r²SCAN+rVV10": -3.75, "rev-vdW-DF2": -3.2, "RPBE-D3": -3.02, "HSE06-D3": -4.03, "ωB97M-V": -3.91}, {"member": "bare monoclinic ZrO₂(-111)", "note": "0.6 per nm²; Ti bonded to the surface's O at 1.96 Å; the search also met a lower product of a reaction, at -3.78 eV in r²SCAN+rVV10; its class is unchecked against measurements", "r²SCAN+rVV10": -3.76, "rev-vdW-DF2": -3.15, "RPBE-D3": -2.89, "HSE06-D3": -4.03, "ωB97M-V": -4.0}, {"member": "bare bixbyite In₂O₃(111)", "note": "0.6 per nm²; Ti bonded to the surface's O at 2.02 Å; its class is unchecked against measurements", "r²SCAN+rVV10": -3.18, "rev-vdW-DF2": -2.41, "RPBE-D3": -2.12, "HSE06-D3": -3.18, "ωB97M-V": -3.26}, {"member": "bare rutile SnO₂(110)", "note": "0.6 per nm²; O bonded to the surface's Sn at 2.16 Å; its class is unchecked against measurements", "r²SCAN+rVV10": -3.42, "rev-vdW-DF2": -2.71, "RPBE-D3": -2.45, "HSE06-D3": -3.4, "ωB97M-V": -3.65}, {"member": "bare monoclinic HfO₂(-111)", "note": "0.6 per nm²; Ti bonded to the surface's O at 1.97 Å; its class is unchecked against measurements", "r²SCAN+rVV10": -3.94, "rev-vdW-DF2": -3.22, "RPBE-D3": -2.91, "HSE06-D3": -4.07, "ωB97M-V": -4.09}], "agreement": {"margin": 0.05, "all methods": {"on_each_member's_sign": {"agree": 11, "disagree": 0}, "on_each_pair's_order": {"agree": 40, "disagree": 11, "too_close_to_tell": 4}}, "rev-vdW-DF2 against r²SCAN+rVV10": {"on_each_member's_sign": {"agree": 11, "disagree": 0}, "on_each_pair's_order": {"agree": 50, "disagree": 0, "too_close_to_tell": 5}, "mean_difference": 0.667, "mean_absolute_difference_as_percent_of_the_mean_size": 18.0, "mean_absolute_difference_in_changes_between_members_as_percent_of_their_mean_size": 13.0}, "RPBE-D3 against r²SCAN+rVV10": {"on_each_member's_sign": {"agree": 11, "disagree": 0}, "on_each_pair's_order": {"agree": 40, "disagree": 7, "too_close_to_tell": 8}, "mean_difference": 0.711, "mean_absolute_difference_as_percent_of_the_mean_size": 19.2, "mean_absolute_difference_in_changes_between_members_as_percent_of_their_mean_size": 47.4}, "HSE06-D3 against r²SCAN+rVV10": {"on_each_member's_sign": {"agree": 11, "disagree": 0}, "on_each_pair's_order": {"agree": 47, "disagree": 2, "too_close_to_tell": 6}, "mean_difference": -0.149, "mean_absolute_difference_as_percent_of_the_mean_size": 4.6, "mean_absolute_difference_in_changes_between_members_as_percent_of_their_mean_size": 21.6}, "ωB97M-V against r²SCAN+rVV10": {"on_each_member's_sign": {"agree": 11, "disagree": 0}, "on_each_pair's_order": {"agree": 50, "disagree": 0, "too_close_to_tell": 5}, "mean_difference": -0.137, "mean_absolute_difference_as_percent_of_the_mean_size": 3.7, "mean_absolute_difference_in_changes_between_members_as_percent_of_their_mean_size": 10.8}}}]}